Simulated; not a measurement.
{"formula": "RaAg6F12", "space_group": "R-3m", "property": "effective masses", "method": {"name": "r²SCAN without spin–orbit coupling or phonons, as the bare bands' conductivity masses, averaged over each edge's carriers at 300 K", "program": "The DFT code and BoltzTraP2 26.3.1", "known_error": "We have no test on magnets, whose masses depend strongly on the functional."}, "notes": ["A carrier's mass is the harmonic mean over directions.", "The distance to the next band is the least at one k-point, among the states within 0.1 eV of the edge.", "The masses are averaged over magnetic domains.", "The moments are held in their order, which a real crystal may have lost at 300 K. Another order, even of nearly the same energy, can halve or double a heavy mass.", "Values are capped at 50 mₑ. A heavier mass is only rough, and the interpolation's noise can make it far too light.", "The remaining notes are on the crystal's structure and ground state.", "Nearly all the compounds of Ra from which the hull is built are copies of like elements' compounds, so a missing competing phase is likelier than usual.", "r²SCAN can choose the wrong magnetic order, or give one to a crystal that really has none."], "caution": "Some of these results are doubtful; see the notes after them.", "values": {"electron_mass_mₑ": 1.7, "electron_masses_by_direction_mₑ": {"in the ab plane": 1.1, "along c": "over 50"}, "electron_density_of_states_mass_mₑ": 5.8, "effective_density_of_conduction_states_at_300_K_per_cm3": 3.5e+20, "distance_to_the_next_conduction_band_of_its_spin_eV": 0.05, "hole_mass_mₑ": 1.2, "hole_masses_by_direction_mₑ": {"in the ab plane": 0.8, "along c": 34}, "hole_density_of_states_mass_mₑ": 6.4, "effective_density_of_valence_states_at_300_K_per_cm3": 4e+20, "distance_to_the_next_valence_band_of_its_spin_eV": 0.0}, "structure": {"cell": {"a": 11.239, "c": 7.732}, "sites": [["Ag", "18h", 0.1247, 0.8753, 0.6534], ["Ra", "3a", 0, 0, 0], ["F", "18f", 0.2512, 0, 0], ["F", "18h", 0.0833, 0.9167, 0.3268]], "relaxed_in": "r²SCAN", "starting_structure": "a guess, made by putting other elements into another crystal's structure, with its cell estimated from like compounds, by learned potentials and a fit to DFT's volumes"}, "ground_state": {"method": "r²SCAN", "program": "dft", "energy_above_hull_meV_per_atom": 10, "magnetic_order": "antiferromagnetic"}, "notes_on_the_results": {"notes": ["Electrons: 1.12 mₑ in the ab plane and 93 along c, with a harmonic mean of 1.66. Their density-of-states mass, with all bands and valleys, is 5.79 mₑ. At the edge's own wavevector, the next band of its spin lies 0.23 eV higher. Among the states within 0.1 eV of the edge, that vertical distance falls to about 0.05 eV.", "The gap of these bands, 0.17 eV, is well under HSE06's, 0.73, so their edges may be other states than the real ones, or have other shapes.", "The magnetic cell is twice as large as the crystal's primitive cell. That folds the bands, so the next band can be the same one, brought from another wavevector.", "A check of the slopes at some points suggests that the interpolation makes the holes about 7% too light.", "The remaining notes are on the crystal's structure and ground state.", "In its magnetic order, a distortion strains the crystal by up to 0.4% and shifts atoms by up to 0.03 Å, which is averaged out in the structure that is given.", "The ground state's band edges weren't searched for again with spin–orbit coupling, so its gap with that may be too wide.", "Without a U, the gap in r²SCAN of a compound with moments on an open d shell can be several times too narrow."]}, "run_times": {"this_property": ["r²SCAN single point with band energies, 12 runs (38 atoms, 216 k-points, spin-polarised): from 4.3 min (bands at 39 k-points) to 19 min (bands at 160 k-points) on 16 vCPUs, summing to 2.2 h.", "BoltzTraP2, band interpolation and Boltzmann transport (38 atoms, 16 bands, 768 irreducible k-points): 20 s on 4 vCPUs (AMD EPYC).", "Together these used 35 vCPU-hours."]}}